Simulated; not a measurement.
{"series": "O replaced by 2 Br, on a rearranged form of bare monoclinic HfO₂(001)", "what_changes": "the coverage", "about": "These values are gathered from the members' own records, and the series may have further members that aren't given here. A pair of members is compared in the methods that have both. The methods disagree on it if two put it in opposite orders, each by more than any stated margin, and it's otherwise too close to tell if one is within that margin. Signs are counted likewise. A percentage is null where the mean size is within the margin. Agreement between methods doesn't show that they're right.", "quantities": [{"quantity": "the mean energy of O(surface) + 2 HBr(g) → 2 Br(surface) + H₂O(g), in eV", "methods_and_checks": ["r²SCAN+rVV10, on the lowest structures that a search on learned potentials and DFT's relaxations found. A mean or a change counts from the starting surface. RPBE, rev-vdW-DF2 and HSE06 are single points on the r²SCAN+rVV10 structures and lattice, and of those only rev-vdW-DF2 has dispersion. The cell keeps the untreated lattice, so a modified layer can be strained. Energies have no zero-point, thermal or spin–orbit terms, and none is a barrier. These values haven't been checked against measurements. The starting surface is a rearranged form, which a search with nothing added found below the surface as it was first made."], "members": [{"member": "0.9 per nm², or 1/4 for each (1×1) cell of the unreconstructed face", "note": "The added atoms lie on the surface, and break none of its back bonds.", "r²SCAN+rVV10": -3.11, "RPBE": -2.03, "rev-vdW-DF2": -2.74, "HSE06": -2.63}, {"member": "2.8 per nm², or 3/4 for each (1×1) cell of the unreconstructed face", "note": "Back bonds broken in the cell, besides those of the atoms that were exchanged: 4. Added atoms that lie beneath a neighbour: 0. Atoms other than H, N, O, S and halogens that lie over 1.2 Å from the starting places that they best match: 1 Hf (up to 1.8 Å). New bonds among the surface's own atoms: 3 Hf–O. These changes count from the rearranged start. Of the back bonds of the surface as it was first made it breaks fewer (2), so some may only undo that rearrangement.", "r²SCAN+rVV10": -1.96, "RPBE": -0.91, "rev-vdW-DF2": -1.66, "HSE06": -1.56}, {"member": "5.7 per nm², or 3/2 for each (1×1) cell of the unreconstructed face", "note": "Back bonds broken in the cell, besides those of the atoms that were exchanged: 5. Added atoms that lie beneath a neighbour: 1. Atoms other than H, N, O, S and halogens that lie over 1.2 Å from the starting places that they best match: 2 Hf (up to 4.9 Å; 2 lifted by over 1.5 Å, and at most 3.1). New bonds among the surface's own atoms: 4 Hf–O.", "r²SCAN+rVV10": -1.26, "RPBE": -0.49, "rev-vdW-DF2": -1.06, "HSE06": -0.96}], "agreement": {"margin": 0.03, "all methods": {"on_each_member's_sign": {"agree": 3, "disagree": 0}, "on_each_pair's_order": {"agree": 3, "disagree": 0}}, "RPBE against r²SCAN+rVV10": {"on_each_member's_sign": {"agree": 3, "disagree": 0}, "on_each_pair's_order": {"agree": 3, "disagree": 0}, "mean_difference": 0.967, "mean_absolute_difference_as_percent_of_the_mean_size": 45.8, "mean_absolute_difference_in_changes_between_members_as_percent_of_their_mean_size": 16.8}, "rev-vdW-DF2 against r²SCAN+rVV10": {"on_each_member's_sign": {"agree": 3, "disagree": 0}, "on_each_pair's_order": {"agree": 3, "disagree": 0}, "mean_difference": 0.29, "mean_absolute_difference_as_percent_of_the_mean_size": 13.7, "mean_absolute_difference_in_changes_between_members_as_percent_of_their_mean_size": 9.2}, "HSE06 against r²SCAN+rVV10": {"on_each_member's_sign": {"agree": 3, "disagree": 0}, "on_each_pair's_order": {"agree": 3, "disagree": 0}, "mean_difference": 0.393, "mean_absolute_difference_as_percent_of_the_mean_size": 18.6, "mean_absolute_difference_in_changes_between_members_as_percent_of_their_mean_size": 9.7}}}, {"quantity": "the rise of the vacuum level over the slab's inside, in eV", "methods_and_checks": [{"for": ["0.9 per nm², or 1/4 for each (1×1) cell of the unreconstructed face"], "about": "r²SCAN+rVV10, on the lowest structures that a search on learned potentials and DFT's relaxations found. A mean or a change counts from the starting surface. RPBE, rev-vdW-DF2 and HSE06 are single points on the r²SCAN+rVV10 structures and lattice, and of those only rev-vdW-DF2 has dispersion. The cell keeps the untreated lattice, so a modified layer can be strained. Energies have no zero-point, thermal or spin–orbit terms, and none is a barrier. These values haven't been checked against measurements. The starting surface is a rearranged form, which a search with nothing added found below the surface as it was first made."}, {"for": ["2.8 per nm², or 3/4 for each (1×1) cell of the unreconstructed face", "5.7 per nm², or 3/2 for each (1×1) cell of the unreconstructed face"], "about": "r²SCAN+rVV10, on the lowest structures that a search on learned potentials and DFT's relaxations found. A mean or a change counts from the starting surface. RPBE, rev-vdW-DF2 and HSE06 are single points on the r²SCAN+rVV10 structures and lattice, and of those only rev-vdW-DF2 has dispersion. The cell keeps the untreated lattice, so a modified layer can be strained. Energies have no zero-point, thermal or spin–orbit terms, and none is a barrier. These values haven't been checked against measurements. The starting surface is a rearranged form, which a search with nothing added found below the surface as it was first made. A rebuilt layer's shift of levels depends on the structure that its search ended in, which all the methods share. In 76 such layers a second search moved it by a mean 22% (0.24 eV) in r²SCAN+rVV10, and by up to 2 eV, with a change of sign. It moved 78 plain overlayers' shifts by a mean 4%, and seven of those by 0.05 to 0.5 eV."}], "members": [{"member": "0.9 per nm², or 1/4 for each (1×1) cell of the unreconstructed face", "r²SCAN+rVV10": 0.32, "RPBE": 0.32, "rev-vdW-DF2": 0.27, "HSE06": 0.33}, {"member": "2.8 per nm², or 3/4 for each (1×1) cell of the unreconstructed face", "r²SCAN+rVV10": 0.09, "RPBE": 0.13, "rev-vdW-DF2": 0.03, "HSE06": 0.05}, {"member": "5.7 per nm², or 3/2 for each (1×1) cell of the unreconstructed face", "r²SCAN+rVV10": 0.5, "RPBE": 0.53, "rev-vdW-DF2": 0.4, "HSE06": 0.48}], "agreement": {"margin": 0.03, "all methods": {"on_each_member's_sign": {"agree": 2, "disagree": 0, "too_close_to_tell": 1}, "on_each_pair's_order": {"agree": 3, "disagree": 0}}, "RPBE against r²SCAN+rVV10": {"on_each_member's_sign": {"agree": 3, "disagree": 0}, "on_each_pair's_order": {"agree": 3, "disagree": 0}, "mean_difference": 0.0233, "mean_absolute_difference_as_percent_of_the_mean_size": 7.7, "mean_absolute_difference_in_changes_between_members_as_percent_of_their_mean_size": 9.8}, "rev-vdW-DF2 against r²SCAN+rVV10": {"on_each_member's_sign": {"agree": 2, "disagree": 0, "too_close_to_tell": 1}, "on_each_pair's_order": {"agree": 3, "disagree": 0}, "mean_difference": -0.07, "mean_absolute_difference_as_percent_of_the_mean_size": 23.1, "mean_absolute_difference_in_changes_between_members_as_percent_of_their_mean_size": 12.2}, "HSE06 against r²SCAN+rVV10": {"on_each_member's_sign": {"agree": 3, "disagree": 0}, "on_each_pair's_order": {"agree": 3, "disagree": 0}, "mean_difference": -0.0167, "mean_absolute_difference_as_percent_of_the_mean_size": 7.7, "mean_absolute_difference_in_changes_between_members_as_percent_of_their_mean_size": 12.2}}}, {"quantity": "the energy to take off HfBr₄(g), in eV", "methods_and_checks": ["r²SCAN+rVV10. Each value is one local removal from the lowest structure that a search found, with ligands from within 5 Å. What stays behind was only relaxed, so a value is an upper bound, and can jump by several eV between members with the atom that was within reach and how well its hole heals. All the methods share those structures, so their agreement doesn't make such a jump a trend in etching. None has been checked against a measurement. RPBE, rev-vdW-DF2 and HSE06 are single points on the r²SCAN+rVV10 structures and lattice, and of those only rev-vdW-DF2 has dispersion. The cell keeps the untreated lattice, so a modified layer can be strained. Energies have no zero-point, thermal or spin–orbit terms, and none is a barrier."], "members": [{"member": "2.8 per nm², or 3/4 for each (1×1) cell of the unreconstructed face", "note": "Bonds cut: 3 Hf–O and 6 Hf–Br. It had 2 of its 4 ligands, and took 2 from other atoms.", "r²SCAN+rVV10": 4.68, "RPBE": 1.52, "rev-vdW-DF2": 3.97, "HSE06": 3.21}, {"member": "5.7 per nm², or 3/2 for each (1×1) cell of the unreconstructed face", "note": "Bonds cut: 2 Hf–O and 3 Hf–Br. It had 4 of its 4 ligands already.", "r²SCAN+rVV10": 2.65, "RPBE": -0.2, "rev-vdW-DF2": 2.18, "HSE06": 1.23}], "agreement": {"margin": 0.03, "all methods": {"on_each_member's_sign": {"agree": 1, "disagree": 1}, "on_each_pair's_order": {"agree": 1, "disagree": 0}}, "RPBE against r²SCAN+rVV10": {"on_each_member's_sign": {"agree": 1, "disagree": 1}, "on_each_pair's_order": {"agree": 1, "disagree": 0}, "mean_difference": -3.0, "mean_absolute_difference_as_percent_of_the_mean_size": 82.0, "mean_absolute_difference_in_changes_between_members_as_percent_of_their_mean_size": 15.3}, "rev-vdW-DF2 against r²SCAN+rVV10": {"on_each_member's_sign": {"agree": 2, "disagree": 0}, "on_each_pair's_order": {"agree": 1, "disagree": 0}, "mean_difference": -0.59, "mean_absolute_difference_as_percent_of_the_mean_size": 16.1, "mean_absolute_difference_in_changes_between_members_as_percent_of_their_mean_size": 11.8}, "HSE06 against r²SCAN+rVV10": {"on_each_member's_sign": {"agree": 2, "disagree": 0}, "on_each_pair's_order": {"agree": 1, "disagree": 0}, "mean_difference": -1.44, "mean_absolute_difference_as_percent_of_the_mean_size": 39.4, "mean_absolute_difference_in_changes_between_members_as_percent_of_their_mean_size": 2.5}}}]}